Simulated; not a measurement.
{"property": "energy of slip along a plane", "host": "BeO", "host_structure": "wurtzite", "slip": "slip by 1/3[2 -1 -1 0] on (0 0 0 1), in the shuffle set", "series": ["The slip by 1/3[2 -1 -1 0] on (0 0 0 1), in the shuffle set in wurtzite crystals", "Slip in wurtzite BeO"], "definition": "It's the generalised stacking-fault energy: the excess over the perfect crystal, for each unit of area, as the crystal above a plane slips on that below. Its highest value is the unstable fault energy, and isn't a dislocation's Peierls barrier. On the straight path the atoms and the cell relax only along the normal. Its second half mirrors its first. On the free path they also relax sideways, at right angles to the vector. No atom relaxes along the vector, and the plane keeps its smallest cell, so a lower route may exist. Where the plane has unlike gaps between its layers of atoms, the curve is for one of them, which the structure shows.", "method": "r²SCAN, with plane waves and PAW, in a leaning periodic cell of 20 atoms with no vacuum, and one slip plane in its 22 Å. The learned potential PET-MAD mapped 99 shifts, up to 0.9 Å to either side of the straight path. Its lowest route gave the free path's starts. The plane waves faded out smoothly about a cutoff of 540 eV, with Gaussian smearing of 0.05 eV, and energies are taken to zero width. It was relaxed on 10×10×1 (generalised) k-points, and its energy is on 17×17×1 (generalised). The DFT code's search for lower electronic states ran on each final structure, and included magnetic ones. HSE06, PBEsol and LDA repeated the highest points as single points on r²SCAN's structures, at 510, 510 and 510 eV. The structures were scaled by 1.000 for PBEsol and 0.990 for LDA, which brings the pure host to that functional's own volume. HSE06 took the coarser mesh, and its energies add r²SCAN's change from that to the finer one. There is no spin–orbit coupling, and no vibration or temperature. Neighbours are listed out to 2.00 Å, or to 1.22 times the nearest one's distance if that is more.", "known_errors": "The energy of slip hasn't been checked against measurements. Cells half as long again moved six curves' tops by 0.3% on average. A search on a wider grid, with about four times the points, found no lower unbroken path for any of 20 curves drawn at random.", "geometry_r2SCAN": {"vector_in_the_printed_cells_ang": [-1.345, 2.33, 0.0], "its_length_ang": 2.691, "gap_between_the_atomic_planes_ang": 1.651}, "straight_path": {"highest_energy_mJ_per_m2": {"r2SCAN": 2924, "HSE06": 2950, "PBEsol": 2721, "LDA": 2868}, "agreement": "The methods agree on the sign. They span 229, or 8% of their mean size.", "its_share_of_the_vector": 0.5, "steepest_slope_r2SCAN_GPa": 35.42, "curve_r2SCAN": {"share_of_the_vector": [0.1, 0.2, 0.3, 0.4, 0.5], "energy_mJ_per_m2": [256, 969, 1902, 2651, 2924], "restoring_stress_GPa": [18.76, 32.77, 33.84, 19.96, 0.0], "expansion_along_the_normal_ang": [0.01, 0.04, 0.1, 0.18, 0.2], "gap_on_the_mesh_eV": [8.65, 8.39, 8.01, 7.49, 7.22], "shortest_distance_across_the_plane_ang": ["Be–O 1.67", "Be–O 1.75", "Be–O 1.90", "Be–O 2.10", "Be–O 2.28"]}, "at_the_highest_point_r2SCAN": {"on_the_coarser_mesh_mJ_per_m2": 2924, "nearest_inequivalent_atoms": [{"element": "Be", "height_ang": -3.12, "neighbours_ang": "3 O at 1.639, 1 O at 1.666", "bader_charge_e": 1.76}, {"element": "O", "height_ang": -1.45, "neighbours_ang": "3 Be at 1.643, 1 Be at 1.666", "bader_charge_e": -1.78}, {"element": "Be", "height_ang": -0.92, "neighbours_ang": "3 O at 1.643", "bader_charge_e": 1.77}, {"element": "O", "height_ang": 0.92, "neighbours_ang": "3 Be at 1.648", "bader_charge_e": -1.74}, {"element": "Be", "height_ang": 1.47, "neighbours_ang": "3 O at 1.648, 1 O at 1.661", "bader_charge_e": 1.75}, {"element": "O", "height_ang": 3.13, "neighbours_ang": "3 Be at 1.638, 1 Be at 1.661", "bader_charge_e": -1.76}], "cell_ang": [[2.691, 0.0, 0.0], [1.345, 2.33, 0.0], [-0.673, 1.165, 22.058]], "atoms_ang": ["O 1.345 0.777 0.708", "Be 2.691 1.554 1.229", "O 2.691 1.554 2.893", "Be 1.345 0.777 3.414", "O 1.345 0.777 5.077", "Be 2.691 1.554 5.598", "O 2.691 1.554 7.264", "Be 1.345 0.777 7.799", "O 0.673 1.942 9.636", "Be 2.018 2.719 10.185", "O 2.018 2.719 11.845", "Be 0.673 1.942 12.364", "O 0.673 1.942 14.028", "Be 2.018 2.719 14.549", "O 2.018 2.719 16.212", "Be 0.673 1.942 16.734", "O 0.673 1.942 18.397", "Be 2.018 2.719 18.918", "O 2.018 2.719 20.581", "Be 0.673 1.942 21.103"]}}, "free_path": {"highest_energy_mJ_per_m2": {"r2SCAN": 2716, "HSE06": 2741, "PBEsol": 2515, "LDA": 2648}, "agreement": "The methods agree on the sign. They span 226, or 9% of their mean size.", "its_share_of_the_vector": 0.5, "curve_r2SCAN": {"share_of_the_vector": [0.1, 0.2, 0.3, 0.4, 0.5, 0.6, 0.7, 0.8, 0.9], "energy_mJ_per_m2": [255, 949, 1826, 2492, 2716, 2492, 1826, 949, 255], "restoring_stress_GPa": [18.56, 31.41, 31.0, 16.96, 0.0, -16.96, -31.0, -31.41, -18.56], "expansion_along_the_normal_ang": [0.01, 0.04, 0.09, 0.14, 0.16, 0.14, 0.09, 0.04, 0.01], "move_to_the_side_ang": [-0.02, -0.08, -0.18, -0.3, -0.38, -0.3, -0.18, -0.08, -0.02], "gap_on_the_mesh_eV": [8.65, 8.41, 8.11, 7.76, 7.61, 7.76, 8.11, 8.41, 8.65], "shortest_distance_across_the_plane_ang": ["Be–O 1.67", "Be–O 1.75", "Be–O 1.89", "Be–O 2.08", "Be–O 2.27", "Be–O 2.08", "Be–O 1.89", "Be–O 1.75", "Be–O 1.67"]}, "at_the_highest_point_r2SCAN": {"on_the_coarser_mesh_mJ_per_m2": 2716, "nearest_inequivalent_atoms": [{"element": "Be", "height_ang": -3.08, "neighbours_ang": "3 O at 1.640, 1 O at 1.662", "bader_charge_e": 1.76}, {"element": "O", "height_ang": -1.42, "neighbours_ang": "1 Be at 1.607, 2 Be at 1.655, 1 Be at 1.662", "bader_charge_e": -1.78}, {"element": "Be", "height_ang": -0.9, "neighbours_ang": "1 O at 1.607, 2 O at 1.655", "bader_charge_e": 1.77}, {"element": "O", "height_ang": 0.9, "neighbours_ang": "1 Be at 1.635, 2 Be at 1.661", "bader_charge_e": -1.74}, {"element": "Be", "height_ang": 1.46, "neighbours_ang": "1 O at 1.635, 1 O at 1.656, 2 O at 1.661", "bader_charge_e": 1.75}, {"element": "O", "height_ang": 3.12, "neighbours_ang": "3 Be at 1.639, 1 Be at 1.656", "bader_charge_e": -1.76}], "cell_ang": [[2.691, 0.0, 0.0], [1.345, 2.33, 0.0], [-0.343, 1.355, 22.011]], "atoms_ang": ["O 1.342 0.775 0.735", "Be 2.688 1.552 1.259", "O 2.688 1.552 2.919", "Be 1.342 0.775 3.444", "O 1.341 0.774 5.104", "Be 2.687 1.551 5.628", "O 2.695 1.556 7.291", "Be 1.378 0.795 7.812", "O 1.006 2.134 9.605", "Be 2.335 2.902 10.169", "O 2.344 2.907 11.825", "Be 0.999 2.130 12.347", "O 0.999 2.130 14.007", "Be 2.344 2.907 14.532", "O 2.345 2.907 16.192", "Be 0.999 2.130 16.716", "O 0.999 2.130 18.377", "Be 2.345 2.907 18.901", "O 2.345 2.907 20.561", "Be 0.999 2.130 21.086"]}}, "perfect_crystal_r2SCAN": {"space_group": "P6_3mc (186)", "unstrained_cell_to_which_the_indices_refer": {"a_ang": 2.691, "b_ang": 2.691, "c_ang": 4.371, "alpha": 90.0, "beta": 90.0, "gamma": 120.0}, "bulk_modulus_at_fixed_shape_and_sites_GPa": 225, "unstrained_gap_eV": 8.56, "atoms": [{"element": "O", "neighbours_ang": "3 Be at 1.643, 1 Be at 1.651", "bader_charge_e": -1.76}, {"element": "Be", "neighbours_ang": "3 O at 1.643, 1 O at 1.651", "bader_charge_e": 1.76}]}, "run_times": ["r²SCAN relaxation of the perfect crystal, in the DFT code (4 atoms): 10 s on 8 vCPUs (AMD EPYC).", "a search of paths of slip on the learned potential PET-MAD (12 atoms): 24 s on 16 vCPUs (AMD EPYC).", "r²SCAN single points of the perfect crystal, in the DFT code (20 atoms): 19 s on 8 vCPUs (Intel Xeon).", "r²SCAN relaxations and single points along a slip, in the DFT code, 3 runs (20 atoms): 233 to 726 s each on 16 vCPUs (Intel Xeon).", "HSE06 single points on r²SCAN's structures, in the DFT code (20 atoms): 383 s on 16 vCPUs (Intel Xeon).", "PBEsol search for the perfect crystal's volume, in the DFT code (4 atoms): 4 s on 8 vCPUs (AMD EPYC).", "PBEsol single points on r²SCAN's structures, in the DFT code (20 atoms): 27 s on 16 vCPUs (AMD EPYC).", "LDA search for the perfect crystal's volume, in the DFT code (4 atoms): 4 s on 8 vCPUs (AMD EPYC).", "LDA single points on r²SCAN's structures, in the DFT code (20 atoms): 71 s on 16 vCPUs (Intel Xeon)."]}